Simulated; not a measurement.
{"material": "Pnma PtSi(011) on R-3m MgAl₂Se₄(0001)", "family": "metals on semiconductors and insulators", "design": {"substrate": "MgAl2Se4", "film": "PtSi", "fit": 1}, "method": "One abrupt interface between two stoichiometric slabs in vacuum, at 0 K, with the film strained to the substrate. Indices are on the axes of each space group's standard setting. Each crystal was relaxed beforehand in r²SCAN+rVV10 in VASP. The learned potential PET-MAD ranked its faces and endings, and with D3 chose the arrangement, and but for magnetic metals and some other magnets set the film's thinning and inner displacements and each slab's far face, which DFT holds as they are. r²SCAN+rVV10 in our DFT code (PAW, 480 eV, dipole correction) relaxed up to 6 Å on each side of the interface, and the same atoms of each slab alone, for up to three pairs of endings. The values are those of the pair with the highest work of separation less the cost of its two cuts, which is the potential's less what the bare slabs gain in DFT. Band edges are those of the unstrained bulk crystals in HSE06, plus any spin–orbit shift from r²SCAN in VASP, lined up by the atoms' potentials in each slab's middle, and followed to the interface along any field there.", "check_against_measurements": {"summary": "The barriers were compared with published measurements on 249 pairs, whatever face was measured and with a pair's two barriers related by its measured gap, and were 0.45 eV off for electrons and 0.53 for holes (root mean square), with the largest misses on wide gaps. Their differences between two substrates under one metal beat predicting none, though for electrons only narrowly without the gaps of over 5 eV, but those between two metals on one substrate didn't: they were 0.44 eV off against 0.38, though 70% of those measured at 0.2 eV or more had the right sign. The works were compared with those of 62 pairs, mostly from liquid drops on ceramics or glass and then raised by 28% (the median by which the solid metals' calculated surface energies exceed their liquids' measured surface tensions), and were 0.76 J/m² too high on average, most of all on nitrides, SiC and diamond, and their differences were worse than predicting none (1.04 against 0.54 J/m²). The dipole is unchecked. Where two metals' barriers were calculated to differ by 0.65 eV or more, the measured difference was typically a third of that, so a ranking of metals is the calculation's, and may not hold in real contacts. The 25 electron barriers that were calculated at 0.6 eV or less, with 1.5 eV or more for holes, were 0.5 eV too low on average. About a fifth of the library was added after this comparison: most of its magnets, ordered alloys and semimetals, every crystal of over 24 atoms, and those with Pr, Nd or a noble gas. Eleven electron barriers with those metals, seven of them Cr's, were then 0.77 eV off, or 0.43 without Cr on BN, which was 2.2 eV too low. Three more were stopped unfinished.", "properties": {"electron barrier": {"bar": "missed, with an error in a change of substrate of 0.63 eV, against a bar of 0.40 and 1.31 for predicting no change", "least_change_taken_as_resolved": "0.65 eV"}, "hole barrier": {"bar": "missed, with an error in a change of substrate of 0.80 eV, against a bar of 0.40 and 1.71 for predicting no change", "least_change_taken_as_resolved": "0.8 eV"}}, "failed": {"a barrier's change between two metals on one substrate": "an error of 0.44 eV, against a bar of 0.40 and 0.38 for predicting no change", "work of separation": "an error in a change of 1.04 J/m², against a bar of 0.45 and 0.54 for predicting no change"}}, "known_limit": "Against measurements of liquid metals on crystals with a gap, this method's works of separation did worse than predicting no change. They are those of ideal, clean faces, and can be many times the measured ones, above all on diamond, SiC and nitrides. Our DFT code often warns that a k-mesh, which is shifted off Γ, lacks the crystal's symmetry. For 107 bulk crystals with that warning, the HSE06 gaps were within 0.1 eV of VASP's. Its effect on the slabs is untested.", "warnings": ["Nothing tests how far the two crystals would react in time, or whether this interface could be grown. Other faces, endings or oxygen contents can give very different values."], "substrate": {"formula": "MgAl2Se4", "space_group": "R-3m", "lattice_lengths_A": [3.874, 3.874, 38.571], "face": "(0001)", "cells_in_the_ending": 1, "outer_planes_before_relaxing": "Se, Al at 1.1 Å", "on_the_relaxed_bare_face": "each element's outermost atom lies at a depth of 0.0 Å for Se, 1.1 Å for Al and 4.8 Å for Mg", "hse06_gap_eV": 1.96, "r2scan_rvv10_gap_without_spin_orbit_coupling_eV": 1.75, "spin_orbit_coupling_included": true, "bare_ionisation_energy_eV": 5.38, "bare_electron_affinity_eV": 3.42}, "film": {"formula": "PtSi", "space_group": "Pnma", "lattice_lengths_A": [5.611, 3.606, 5.932], "face": "(011)", "cells_in_the_ending": 1, "outer_planes_before_relaxing": "Si₂, Pt₂ at 0.9 Å, Pt₂ at 1.2 Å, Si₂ at 2.1 Å", "on_the_relaxed_bare_face": "each element's outermost atom lies at a depth of 0.0 Å for Si and 0.9 Å for Pt", "note": "The lattice lengths are the unstrained crystal's, and the bare levels the strained film's.", "bare_work_function_eV": 5.01}, "fit": "2 cells of PtSi(011) on 6 of MgAl₂Se₄(0001), with [01-1] along [10-10], in 78.0 Å² and 148 atoms; the film is strained by +3.6% and −3.3% in the plane and −0.2% along its normal", "values": {"electron_barrier_eV": 0.66, "hole_barrier_eV": 1.29, "work_of_separation_J_per_m2": 0.28, "shortest_distance_across_A": 2.89, "interface_dipole_eV": 0.92}, "standard_errors": {}, "definitions": {"electron_barrier_eV": "The substrate's conduction edge less the Fermi level.", "hole_barrier_eV": "The Fermi level less the substrate's valence edge.", "work_of_separation_J_per_m2": "The energy to part the interface into two relaxed slabs, with the film still strained.", "shortest_distance_across_A": "The shortest distance between an atom of the substrate and one of the film.", "interface_dipole_eV": "How far joining raises the film's levels against the substrate's, from where a common vacuum level puts them."}, "search": ["the learned potential PET-MAD, with D3's dispersion, relaxed 32 placings, and has a work of separation of 0.35 J/m² for this one", "MgAl₂Se₄ ends, before relaxing and in one cell of its face, in Se, Al at 1.1 Å", "PtSi ends, before relaxing and in one cell of its face, in Si₂, Pt₂ at 0.9 Å, Pt₂ at 1.2 Å, Si₂ at 2.1 Å"], "other_endings": [], "bonding": "shortest distance across 2.89 Å (Si–Se, the film's atom first); contacts within 1.17 times their covalent radii and 0.7 Å of both atoms' shortest: none", "structure": {"cell_A": [[0.0, 6.71, 0.0], [-11.622, 0.0, 0.0], [0.0, 0.0, 50.4]], "symbols": "Se Al Se Mg Se Al Se Se Al Se Mg Se Al Se Se Al Se Mg Se Al Se Se Al Se Mg Se Al Se Se Al Se Mg Se Al Se Se Al Se Mg Se Al Se Se Al Se Mg Se Al Se Se Al Se Mg Se Al Se Se Al Se Mg Se Al Se Se Al Se Mg Se Al Se Se Al Se Mg Se Al Se Se Al Se Mg Se Al Se Si Si Pt Pt Pt Pt Si Si Si Si Pt Pt Pt Pt Si Si Si Si Pt Pt Pt Pt Si Si Si Si Pt Pt Pt Pt Si Si Si Si Pt Pt Pt Pt Si Si Si Si Pt Pt Pt Pt Si Si Si Si Pt Pt Pt Pt Si Si Si Si Pt Pt Pt Pt Si Si", "substrate_atoms": 84, "positions_from_the_learned_potential_A": [[-5.81, 1.1, 7.22], [-7.75, 2.22, 8.28], [-7.75, 2.24, 10.56], [-5.81, 1.12, 11.99], [-5.81, 3.36, 13.43], [-7.75, 0.0, 15.71], [-5.81, 1.12, 16.76], [-5.81, 3.36, 20.08], [-5.81, 1.12, 21.13], [-5.81, 1.12, 23.42], [-7.75, 0.0, 24.85], [-7.76, 2.24, 26.31], [-7.69, 2.26, 28.57], [-7.73, 0.02, 29.64], [-7.74, 4.46, 7.22], [-9.68, 5.58, 8.28], [-9.68, 5.59, 10.56], [-7.75, 4.47, 11.99], [-7.75, 6.71, 13.43], [-9.69, 3.36, 15.71], [-7.75, 4.47, 16.76], [-7.75, 6.71, 20.08], [-7.75, 4.47, 21.13], [-7.75, 4.47, 23.42], [-9.69, 3.36, 24.85], [-9.68, 5.59, 26.32], [-9.7, 5.66, 28.59], [-9.68, 3.36, 29.62], [-1.93, 1.1, 7.22], [-3.87, 2.22, 8.28], [-3.87, 2.24, 10.56], [-1.94, 1.12, 11.99], [-1.94, 3.36, 13.43], [-3.87, 0.0, 15.71], [-1.94, 1.12, 16.76], [-1.94, 3.36, 20.08], [-1.94, 1.12, 21.13], [-1.94, 1.12, 23.42], [-3.87, 0.0, 24.85], [-3.87, 2.24, 26.31], [-3.84, 2.28, 28.59], [-3.81, 0.0, 29.61], [-3.87, 4.46, 7.22], [-5.81, 5.58, 8.28], [-5.81, 5.59, 10.56], [-3.87, 4.47, 11.99], [-3.87, 6.71, 13.43], [-5.81, 3.36, 15.71], [-3.87, 4.47, 16.76], [-3.87, 6.71, 20.08], [-3.87, 4.47, 21.13], [-3.87, 4.47, 23.42], [-5.81, 3.36, 24.85], [-5.81, 5.59, 26.31], [-5.78, 5.58, 28.59], [-5.79, 3.36, 29.67], [-9.68, 1.1, 7.22], [-11.62, 2.22, 8.28], [-11.62, 2.24, 10.56], [-9.69, 1.12, 11.99], [-9.69, 3.36, 13.43], [-0.0, 0.0, 15.71], [-9.69, 1.12, 16.76], [-9.69, 3.36, 20.08], [-9.69, 1.12, 21.13], [-9.69, 1.12, 23.42], [0.0, 0.0, 24.85], [-11.61, 2.23, 26.29], [-0.03, 2.22, 28.56], [-11.62, 0.02, 29.68], [-11.62, 4.46, 7.22], [-1.93, 5.58, 8.28], [-1.94, 5.59, 10.56], [0.0, 4.47, 11.99], [-0.0, 6.71, 13.43], [-1.94, 3.36, 15.71], [-11.62, 4.47, 16.76], [-0.0, 6.71, 20.08], [0.0, 4.47, 21.13], [-11.62, 4.47, 23.42], [-1.94, 3.36, 24.85], [-1.93, 5.59, 26.28], [-1.86, 5.59, 28.55], [-1.9, 3.38, 29.63], [-1.03, 1.38, 43.17], [-0.14, 4.73, 43.18], [-10.75, 0.04, 42.4], [-2.04, 3.39, 42.41], [-10.81, 2.79, 42.11], [-7.79, 6.14, 42.11], [-8.91, 1.43, 41.41], [-9.69, 4.78, 41.42], [-0.98, 3.03, 40.3], [-0.18, 6.39, 40.29], [-10.76, 1.68, 39.45], [-2.02, 5.03, 39.45], [-10.7, 4.47, 39.15], [-7.9, 1.12, 39.14], [-8.85, 3.12, 38.26], [-9.75, 6.48, 38.27], [-1.0, 4.76, 37.27], [-0.16, 1.4, 37.26], [-10.79, 3.41, 36.38], [-2.0, 0.05, 36.41], [-10.75, 6.21, 36.09], [-7.87, 2.85, 36.09], [-8.92, 4.85, 35.26], [-9.7, 1.49, 35.23], [-0.96, 6.46, 34.14], [-0.21, 3.1, 34.11], [-10.69, 5.1, 33.4], [-2.13, 1.74, 33.42], [-10.76, 1.14, 33.1], [-7.82, 4.5, 33.16], [-8.83, 6.51, 32.39], [-9.72, 3.17, 32.38], [-6.84, 1.38, 43.17], [-5.95, 4.73, 43.18], [-4.94, 0.04, 42.4], [-7.85, 3.39, 42.41], [-5.0, 2.79, 42.11], [-1.98, 6.14, 42.11], [-3.1, 1.43, 41.41], [-3.88, 4.78, 41.42], [-6.79, 3.03, 40.3], [-5.99, 6.39, 40.29], [-4.95, 1.68, 39.45], [-7.83, 5.03, 39.45], [-4.88, 4.47, 39.15], [-2.09, 1.12, 39.14], [-3.04, 3.12, 38.26], [-3.93, 6.48, 38.27], [-6.82, 4.76, 37.27], [-5.99, 1.4, 37.27], [-4.98, 3.41, 36.44], [-7.83, 0.05, 36.42], [-4.94, 6.21, 36.12], [-2.03, 2.85, 36.1], [-3.1, 4.85, 35.26], [-3.88, 1.5, 35.29], [-6.81, 6.47, 34.17], [-6.0, 3.12, 34.18], [-4.91, 5.11, 33.43], [-7.91, 1.76, 33.41], [-4.99, 1.14, 33.21], [-2.04, 4.5, 33.15], [-3.09, 6.51, 32.41], [-3.98, 3.16, 32.38]], "relaxed_positions_A": [[-5.81, 1.1, 7.22], [-7.75, 2.22, 8.28], [-7.75, 2.24, 10.56], [-5.81, 1.12, 11.99], [-5.81, 3.36, 13.43], [-7.75, 0.0, 15.71], [-5.81, 1.12, 16.76], [-5.81, 3.36, 20.08], [-5.81, 1.12, 21.13], [-5.81, 1.12, 23.42], [-7.75, 0.0, 24.85], [-7.75, 2.24, 26.27], [-7.71, 2.29, 28.55], [-7.72, 0.06, 29.6], [-7.74, 4.46, 7.22], [-9.68, 5.58, 8.28], [-9.68, 5.59, 10.56], [-7.75, 4.47, 11.99], [-7.75, 6.71, 13.43], [-9.69, 3.36, 15.71], [-7.75, 4.47, 16.76], [-7.75, 6.71, 20.08], [-7.75, 4.47, 21.13], [-7.75, 4.47, 23.42], [-9.69, 3.36, 24.85], [-9.68, 5.6, 26.3], [-9.69, 5.67, 28.58], [-9.68, 3.39, 29.58], [-1.93, 1.1, 7.22], [-3.87, 2.22, 8.28], [-3.87, 2.24, 10.56], [-1.94, 1.12, 11.99], [-1.94, 3.36, 13.43], [-3.87, 0.0, 15.71], [-1.94, 1.12, 16.76], [-1.94, 3.36, 20.08], [-1.94, 1.12, 21.13], [-1.94, 1.12, 23.42], [-3.87, 0.0, 24.85], [-3.88, 2.25, 26.29], [-3.87, 2.3, 28.58], [-3.85, 0.03, 29.56], [-3.87, 4.46, 7.22], [-5.81, 5.58, 8.28], [-5.81, 5.59, 10.56], [-3.87, 4.47, 11.99], [-3.87, 6.71, 13.43], [-5.81, 3.36, 15.71], [-3.87, 4.47, 16.76], [-3.87, 6.71, 20.08], [-3.87, 4.47, 21.13], [-3.87, 4.47, 23.42], [-5.81, 3.36, 24.85], [-5.81, 5.59, 26.26], [-5.81, 5.61, 28.54], [-5.82, 3.41, 29.64], [-9.68, 1.1, 7.22], [-11.62, 2.22, 8.28], [-11.62, 2.24, 10.56], [-9.69, 1.12, 11.99], [-9.69, 3.36, 13.43], [0.0, 0.0, 15.71], [-9.69, 1.12, 16.76], [-9.69, 3.36, 20.08], [-9.69, 1.12, 21.13], [-9.69, 1.12, 23.42], [0.0, 0.0, 24.85], [-11.61, 2.24, 26.27], [-0.03, 2.24, 28.55], [-11.63, 0.04, 29.65], [-11.62, 4.46, 7.22], [-1.93, 5.58, 8.28], [-1.94, 5.59, 10.56], [0.0, 4.47, 11.99], [0.0, 6.71, 13.43], [-1.94, 3.36, 15.71], [-11.62, 4.47, 16.76], [0.0, 6.71, 20.08], [0.0, 4.47, 21.13], [-11.62, 4.47, 23.42], [-1.94, 3.36, 24.85], [-1.93, 5.6, 26.26], [-1.9, 5.61, 28.54], [-1.91, 3.4, 29.61], [-1.03, 1.35, 43.3], [-0.15, 4.71, 43.31], [-10.76, 0.01, 42.53], [-2.05, 3.37, 42.53], [-10.82, 2.76, 42.23], [-7.8, 6.12, 42.23], [-8.92, 1.4, 41.53], [-9.7, 4.76, 41.54], [-0.99, 3.01, 40.42], [-0.19, 6.36, 40.42], [-10.77, 1.65, 39.57], [-2.03, 5.0, 39.57], [-10.7, 4.45, 39.27], [-7.9, 1.09, 39.27], [-8.86, 3.1, 38.39], [-9.75, 6.45, 38.39], [-0.99, 4.76, 37.37], [-0.18, 1.41, 37.37], [-10.81, 3.4, 36.46], [-1.99, 0.04, 36.48], [-10.75, 6.22, 36.21], [-7.86, 2.86, 36.22], [-8.93, 4.84, 35.38], [-9.66, 1.48, 35.36], [-0.98, 6.43, 34.22], [-0.22, 3.07, 34.2], [-10.71, 5.06, 33.53], [-2.11, 1.7, 33.53], [-10.74, 1.1, 33.27], [-7.84, 4.45, 33.31], [-8.88, 6.44, 32.45], [-9.7, 3.12, 32.46], [-6.84, 1.35, 43.3], [-5.96, 4.71, 43.31], [-4.95, 0.01, 42.53], [-7.86, 3.37, 42.53], [-5.01, 2.76, 42.23], [-1.99, 6.12, 42.23], [-3.1, 1.4, 41.53], [-3.89, 4.76, 41.54], [-6.8, 3.01, 40.42], [-6.0, 6.36, 40.42], [-4.96, 1.65, 39.57], [-7.84, 5.0, 39.57], [-4.89, 4.45, 39.27], [-2.09, 1.09, 39.27], [-3.04, 3.1, 38.39], [-3.94, 6.45, 38.39], [-6.8, 4.77, 37.38], [-6.01, 1.41, 37.38], [-4.98, 3.4, 36.52], [-7.82, 0.05, 36.5], [-4.95, 6.22, 36.23], [-2.05, 2.86, 36.22], [-3.15, 4.84, 35.38], [-3.87, 1.49, 35.4], [-6.79, 6.44, 34.22], [-5.99, 3.08, 34.23], [-4.89, 5.07, 33.5], [-7.89, 1.72, 33.48], [-4.94, 1.1, 33.34], [-2.07, 4.45, 33.32], [-3.08, 6.46, 32.45], [-3.93, 3.09, 32.4]], "largest_force_eV_per_A": 0.045}, "run_times": ["structure search with the learned potential PET-MAD and D3 (148 atoms): 217 s on 16 vCPUs (AMD EPYC).", "r²SCAN+rVV10 potentials and edges of a bulk crystal in our DFT code (7 atoms): 10 s on 16 vCPUs (AMD EPYC).", "HSE06 band edges of a bulk crystal in our DFT code (7 atoms): 10 s on 16 vCPUs (AMD EPYC).", "r²SCAN+rVV10 relaxation of a slab in our DFT code, 3 runs (64 to 148 atoms): 93 to 701 s each on 16 vCPUs (AMD EPYC, Intel Xeon).", "r²SCAN+rVV10 single point of a slab in our DFT code, 3 runs (64 to 148 atoms): 48 to 419 s each on 16 vCPUs (AMD EPYC)."]}